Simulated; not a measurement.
{"material": "I4₁/amd Sn(100) on P-4m2 AlGaAs₂(100) [zincblende (110)]", "family": "metals on semiconductors and insulators", "design": {"substrate": "AlGaAs2", "film": "Sn", "fit": 1}, "method": "One abrupt interface between two stoichiometric slabs in vacuum, at 0 K, with the film strained to the substrate. Indices are on the axes of each space group's standard setting. Each crystal was relaxed beforehand in r²SCAN+rVV10 in VASP. The learned potential PET-MAD ranked its faces and endings, and with D3 chose the arrangement, and but for magnetic metals and some other magnets set the film's thinning and inner displacements and each slab's far face, which DFT holds as they are. r²SCAN+rVV10 in our DFT code (PAW, 480 eV, dipole correction) relaxed up to 6 Å on each side of the interface, and the same atoms of each slab alone, for up to three pairs of endings. The values are those of the pair with the highest work of separation less the cost of its two cuts, which is the potential's less what the bare slabs gain in DFT. Band edges are those of the unstrained bulk crystals in HSE06, plus any spin–orbit shift from r²SCAN in VASP, lined up by the atoms' potentials in each slab's middle, and followed to the interface along any field there.", "check_against_measurements": {"summary": "The barriers were compared with published measurements on 249 pairs, whatever face was measured and with a pair's two barriers related by its measured gap, and were 0.45 eV off for electrons and 0.53 for holes (root mean square), with the largest misses on wide gaps. Their differences between two substrates under one metal beat predicting none, though for electrons only narrowly without the gaps of over 5 eV, but those between two metals on one substrate didn't: they were 0.44 eV off against 0.38, though 70% of those measured at 0.2 eV or more had the right sign. The works were compared with those of 62 pairs, mostly from liquid drops on ceramics or glass and then raised by 28% (the median by which the solid metals' calculated surface energies exceed their liquids' measured surface tensions), and were 0.76 J/m² too high on average, most of all on nitrides, SiC and diamond, and their differences were worse than predicting none (1.04 against 0.54 J/m²). The dipole is unchecked. Where two metals' barriers were calculated to differ by 0.65 eV or more, the measured difference was typically a third of that, so a ranking of metals is the calculation's, and may not hold in real contacts. The 25 electron barriers that were calculated at 0.6 eV or less, with 1.5 eV or more for holes, were 0.5 eV too low on average. About a fifth of the library was added after this comparison: most of its magnets, ordered alloys and semimetals, every crystal of over 24 atoms, and those with Pr, Nd or a noble gas. Eleven electron barriers with those metals, seven of them Cr's, were then 0.77 eV off, or 0.43 without Cr on BN, which was 2.2 eV too low. Three more were stopped unfinished.", "properties": {"electron barrier": {"bar": "missed, with an error in a change of substrate of 0.63 eV, against a bar of 0.40 and 1.31 for predicting no change", "least_change_taken_as_resolved": "0.65 eV"}, "hole barrier": {"bar": "missed, with an error in a change of substrate of 0.80 eV, against a bar of 0.40 and 1.71 for predicting no change", "least_change_taken_as_resolved": "0.8 eV"}}, "failed": {"a barrier's change between two metals on one substrate": "an error of 0.44 eV, against a bar of 0.40 and 0.38 for predicting no change", "work of separation": "an error in a change of 1.04 J/m², against a bar of 0.45 and 0.54 for predicting no change"}}, "known_limit": "Against measurements of liquid metals on crystals with a gap, this method's works of separation did worse than predicting no change. They are those of ideal, clean faces, and can be many times the measured ones, above all on diamond, SiC and nitrides.", "warnings": ["Under this face, AlGaAs₂'s ordered cell has planes with unlike shares of Ga and Al, where a random alloy's are alike. So its bare levels and the values belong to this ordering and ending, and needn't be the alloy's.", "AlGaAs₂ is a small ordered cell, which stands for a crystal whose mixed atoms are usually disordered. Its gap and band edges may differ from a random one's by a few tenths of an eV.", "Nothing tests how far the two crystals would react in time, or whether this interface could be grown. Other faces, endings or oxygen contents can give very different values."], "caution": "Some of these results are doubtful; see the notes after them.", "substrate": {"formula": "AlGaAs2", "space_group": "P-4m2", "lattice_lengths_A": [3.996, 3.996, 5.672], "face": "(100)", "cells_in_the_ending": 1, "outer_planes_before_relaxing": "AlAs, GaAs at 2.0 Å", "on_the_relaxed_bare_face": "each element's outermost atom lies at a depth of 0.0 Å for As, 0.7 Å for Al and 2.1 Å for Ga", "hse06_gap_eV": 1.75, "r2scan_rvv10_gap_without_spin_orbit_coupling_eV": 1.46, "spin_orbit_coupling_included": true, "bare_ionisation_energy_eV": 5.42, "bare_electron_affinity_eV": 3.67}, "film": {"formula": "Sn", "space_group": "I4_1/amd", "lattice_lengths_A": [5.836, 5.836, 3.185], "face": "(100)", "cells_in_the_ending": 1, "outer_planes_before_relaxing": "Sn₂, Sn₂ at 2.9 Å", "note": "The lattice lengths are the unstrained crystal's, and the bare levels the strained film's.", "bare_work_function_eV": 4.15}, "fit": "5 cells of Sn(100) on 4 of AlGaAs₂(100), with [010] along [001], in 90.7 Å² and 136 atoms; the film is strained by +0.4% and −2.8% in the plane and +1.2% along its normal", "values": {"electron_barrier_eV": 0.99, "hole_barrier_eV": 0.76, "work_of_separation_J_per_m2": 0.77, "shortest_distance_across_A": 2.75, "interface_dipole_eV": -0.5}, "standard_errors": {}, "definitions": {"electron_barrier_eV": "The substrate's conduction edge less the Fermi level.", "hole_barrier_eV": "The Fermi level less the substrate's valence edge.", "work_of_separation_J_per_m2": "The energy to part the interface into two relaxed slabs, with the film still strained.", "shortest_distance_across_A": "The shortest distance between an atom of the substrate and one of the film.", "interface_dipole_eV": "How far joining raises the film's levels against the substrate's, from where a common vacuum level puts them."}, "search": ["the learned potential PET-MAD, with D3's dispersion, relaxed 32 placings of 2 pairs of endings, and has a work of separation of 0.87 J/m² for this one", "AlGaAs₂ ends, before relaxing and in one cell of its face, in AlAs, GaAs at 2.0 Å", "Sn ends, before relaxing and in one cell of its face, in Sn₂, Sn₂ at 2.9 Å", "AlGaAs₂'s indices are on its ordered cell's axes, and its (100) is the (110) face of its parent zincblende"], "other_endings": ["in the same DFT with AlGaAs₂ ending in GaAs, AlAs at 2.0 Å, which ranks 0.09 J/m² behind: electron barrier 0.98 eV, hole barrier 0.77 eV, dipole −0.59 eV and work of separation 0.68 J/m², with a bare ionisation energy of 5.51 eV for AlGaAs₂ and Sn–As nearest across (its joined cell's furthest atom, of Sn, moved 0.43 Å; less sure, for a slab that may have changed form)"], "bonding": "shortest distance across 2.75 Å (Sn–As, the film's atom first); contacts within 1.17 times their covalent radii and 0.7 Å of both atoms' shortest: Sn–As 4.4 per nm² at 2.75–2.87 Å, Sn–Al 4.4 per nm² at 2.78–2.88 Å", "structure": {"cell_A": [[0.0, 5.672, 0.0], [-15.984, 0.0, 0.0], [0.0, 0.0, 48.0]], "symbols": "Ga As Al As Ga As Al As Ga As Al As Ga As Al As Ga As Al As Ga As Al As Ga As Al As Ga As Al As Ga As Al As Ga As Al As Ga As Al As Ga As Al As Ga As Al As Ga As Al As Ga As Al As Ga As Al As Ga As Al As Ga As Al As Ga As Al As Ga As Al As Ga As Al As Ga As Al As Ga As Al As Ga As Al As Sn Sn Sn Sn Sn Sn Sn Sn Sn Sn Sn Sn Sn Sn Sn Sn Sn Sn Sn Sn Sn Sn Sn Sn Sn Sn Sn Sn Sn Sn Sn Sn Sn Sn Sn Sn Sn Sn Sn Sn", "substrate_atoms": 96, "positions_from_the_learned_potential_A": [[-11.99, 5.25, 7.82], [-9.99, 4.08, 7.13], [-9.99, 2.85, 9.26], [-11.99, 1.43, 9.38], [-11.98, 5.65, 11.38], [-9.99, 4.22, 11.33], [-9.99, 2.84, 13.35], [-11.99, 1.42, 13.35], [-11.99, 0.0, 15.35], [-9.99, 4.25, 15.35], [-9.99, 2.84, 17.35], [-11.99, 1.42, 17.35], [-11.99, 0.0, 19.35], [-9.99, 4.25, 19.35], [-9.99, 2.84, 21.35], [-11.99, 1.42, 21.35], [-11.99, 0.0, 23.34], [-9.99, 4.25, 23.34], [-10.01, 2.82, 25.32], [-12.01, 1.42, 25.36], [-11.98, 5.65, 27.36], [-9.98, 4.26, 27.3], [-9.93, 2.82, 29.25], [-11.91, 1.38, 29.36], [-7.99, 5.25, 7.82], [-6.0, 4.08, 7.13], [-5.99, 2.85, 9.26], [-7.99, 1.43, 9.38], [-7.99, 5.65, 11.38], [-5.99, 4.22, 11.33], [-5.99, 2.84, 13.35], [-7.99, 1.42, 13.35], [-7.99, 0.0, 15.35], [-5.99, 4.25, 15.35], [-5.99, 2.84, 17.35], [-7.99, 1.42, 17.35], [-7.99, 0.0, 19.35], [-5.99, 4.25, 19.35], [-5.99, 2.84, 21.35], [-7.99, 1.42, 21.35], [-7.99, 0.0, 23.34], [-5.99, 4.25, 23.34], [-6.0, 2.82, 25.31], [-8.0, 1.43, 25.32], [-7.98, 5.64, 27.27], [-6.0, 4.26, 27.27], [-6.01, 2.83, 29.22], [-7.96, 1.38, 29.24], [-4.0, 5.25, 7.82], [-2.0, 4.08, 7.13], [-2.0, 2.85, 9.26], [-4.0, 1.43, 9.38], [-3.99, 5.65, 11.38], [-2.0, 4.22, 11.33], [-2.0, 2.84, 13.35], [-4.0, 1.42, 13.35], [-4.0, 0.0, 15.35], [-2.0, 4.25, 15.35], [-2.0, 2.84, 17.35], [-4.0, 1.42, 17.35], [-4.0, 0.0, 19.35], [-2.0, 4.25, 19.35], [-2.0, 2.84, 21.35], [-4.0, 1.42, 21.35], [-4.0, 0.0, 23.34], [-2.0, 4.25, 23.34], [-1.98, 2.84, 25.34], [-3.99, 1.44, 25.31], [-4.01, 5.65, 27.26], [-2.0, 4.29, 27.32], [-2.09, 2.86, 29.28], [-4.05, 1.4, 29.21], [-0.0, 5.25, 7.82], [-13.99, 4.08, 7.13], [-13.99, 2.85, 9.26], [-0.0, 1.43, 9.38], [-15.98, 5.65, 11.38], [-13.98, 4.22, 11.33], [-13.99, 2.84, 13.35], [0.0, 1.42, 13.35], [0.0, 0.0, 15.35], [-13.99, 4.25, 15.35], [-13.99, 2.84, 17.35], [0.0, 1.42, 17.35], [0.0, 0.0, 19.35], [-13.99, 4.25, 19.35], [-13.99, 2.84, 21.35], [0.0, 1.42, 21.35], [0.0, 0.0, 23.34], [-13.99, 4.25, 23.34], [-13.99, 2.86, 25.38], [-15.97, 1.42, 25.36], [-15.98, 0.01, 27.37], [-13.98, 4.24, 27.46], [-13.95, 2.82, 29.51], [-0.07, 1.46, 29.35], [-1.5, 0.88, 40.87], [-15.59, 3.71, 40.87], [-15.94, 3.71, 37.9], [-1.15, 0.87, 37.9], [-1.56, 0.88, 35.0], [-15.57, 3.72, 34.98], [-15.76, 3.68, 32.03], [-0.94, 0.78, 31.88], [-4.7, 0.88, 40.87], [-2.8, 3.71, 40.87], [-3.15, 3.71, 37.9], [-4.35, 0.87, 37.9], [-4.77, 0.88, 34.97], [-2.76, 3.71, 34.8], [-2.93, 3.71, 31.8], [-4.21, 0.77, 31.84], [-7.89, 0.88, 40.87], [-6.0, 3.71, 40.87], [-6.35, 3.71, 37.9], [-7.55, 0.87, 37.9], [-7.98, 0.89, 34.96], [-5.99, 3.7, 34.77], [-6.19, 3.79, 31.78], [-7.51, 0.81, 31.86], [-11.09, 0.88, 40.87], [-9.2, 3.71, 40.87], [-9.55, 3.71, 37.9], [-10.75, 0.87, 37.9], [-11.17, 0.89, 34.99], [-9.22, 3.72, 34.78], [-9.47, 3.83, 31.77], [-10.82, 0.88, 31.91], [-14.29, 0.88, 40.87], [-12.39, 3.71, 40.87], [-12.74, 3.71, 37.9], [-13.94, 0.87, 37.9], [-14.42, 0.89, 35.08], [-12.4, 3.71, 34.92], [-12.67, 3.77, 31.89], [-13.89, 0.85, 32.28]], "relaxed_positions_A": [[-11.99, 5.25, 7.82], [-9.99, 4.08, 7.13], [-9.99, 2.85, 9.26], [-11.99, 1.43, 9.38], [-11.98, 5.65, 11.38], [-9.99, 4.22, 11.33], [-9.99, 2.84, 13.35], [-11.99, 1.42, 13.35], [-11.99, 0.0, 15.35], [-9.99, 4.25, 15.35], [-9.99, 2.84, 17.35], [-11.99, 1.42, 17.35], [-11.99, 0.0, 19.35], [-9.99, 4.25, 19.35], [-9.99, 2.84, 21.35], [-11.99, 1.42, 21.35], [-11.99, 0.0, 23.34], [-9.99, 4.25, 23.34], [-10.01, 2.82, 25.33], [-12.01, 1.41, 25.35], [-11.97, 5.65, 27.35], [-9.97, 4.26, 27.3], [-9.91, 2.8, 29.23], [-11.88, 1.36, 29.35], [-7.99, 5.25, 7.82], [-6.0, 4.08, 7.13], [-5.99, 2.85, 9.26], [-7.99, 1.43, 9.38], [-7.99, 5.65, 11.38], [-5.99, 4.22, 11.33], [-5.99, 2.84, 13.35], [-7.99, 1.42, 13.35], [-7.99, 0.0, 15.35], [-5.99, 4.25, 15.35], [-5.99, 2.84, 17.35], [-7.99, 1.42, 17.35], [-7.99, 0.0, 19.35], [-5.99, 4.25, 19.35], [-5.99, 2.84, 21.35], [-7.99, 1.42, 21.35], [-7.99, 0.0, 23.34], [-5.99, 4.25, 23.34], [-5.99, 2.82, 25.31], [-8.0, 1.43, 25.31], [-7.98, 5.64, 27.26], [-5.99, 4.26, 27.27], [-6.0, 2.81, 29.21], [-7.95, 1.36, 29.25], [-4.0, 5.25, 7.82], [-2.0, 4.08, 7.13], [-2.0, 2.85, 9.26], [-4.0, 1.43, 9.38], [-3.99, 5.65, 11.38], [-2.0, 4.22, 11.33], [-2.0, 2.84, 13.35], [-4.0, 1.42, 13.35], [-4.0, 0.0, 15.35], [-2.0, 4.25, 15.35], [-2.0, 2.84, 17.35], [-4.0, 1.42, 17.35], [-4.0, 0.0, 19.35], [-2.0, 4.25, 19.35], [-2.0, 2.84, 21.35], [-4.0, 1.42, 21.35], [-4.0, 0.0, 23.34], [-2.0, 4.25, 23.34], [-1.97, 2.84, 25.35], [-3.98, 1.44, 25.31], [-4.01, 5.65, 27.25], [-2.0, 4.3, 27.33], [-2.1, 2.86, 29.28], [-4.04, 1.38, 29.22], [-0.0, 5.25, 7.82], [-13.99, 4.08, 7.13], [-13.99, 2.85, 9.26], [-0.0, 1.43, 9.38], [-15.98, 5.65, 11.38], [-13.98, 4.22, 11.33], [-13.99, 2.84, 13.35], [0.0, 1.42, 13.35], [0.0, 0.0, 15.35], [-13.99, 4.25, 15.35], [-13.99, 2.84, 17.35], [0.0, 1.42, 17.35], [0.0, 0.0, 19.35], [-13.99, 4.25, 19.35], [-13.99, 2.84, 21.35], [0.0, 1.42, 21.35], [0.0, 0.0, 23.34], [-13.99, 4.25, 23.34], [-13.99, 2.86, 25.39], [-15.96, 1.41, 25.36], [-15.97, 0.03, 27.4], [-13.98, 4.24, 27.47], [-13.9, 2.79, 29.49], [-0.06, 1.49, 29.39], [-1.54, 0.88, 40.92], [-15.64, 3.72, 40.92], [-15.98, 3.72, 37.95], [-1.2, 0.88, 37.95], [-1.53, 0.9, 35.02], [-15.6, 3.73, 35.02], [-15.81, 3.71, 32.15], [-0.99, 0.81, 31.96], [-4.74, 0.88, 40.92], [-2.85, 3.72, 40.92], [-3.2, 3.72, 37.95], [-4.4, 0.88, 37.95], [-4.73, 0.88, 34.98], [-2.78, 3.73, 34.8], [-2.98, 3.72, 31.83], [-4.23, 0.8, 31.9], [-7.94, 0.88, 40.92], [-6.04, 3.72, 40.92], [-6.39, 3.72, 37.95], [-7.59, 0.88, 37.95], [-7.96, 0.86, 34.97], [-6.01, 3.72, 34.78], [-6.22, 3.74, 31.82], [-7.51, 0.81, 31.92], [-11.13, 0.88, 40.92], [-9.24, 3.72, 40.92], [-9.59, 3.72, 37.95], [-10.79, 0.88, 37.95], [-11.15, 0.86, 35.0], [-9.26, 3.69, 34.78], [-9.49, 3.8, 31.81], [-10.79, 0.87, 31.96], [-14.33, 0.88, 40.92], [-12.44, 3.72, 40.92], [-12.79, 3.72, 37.95], [-13.99, 0.88, 37.95], [-14.39, 0.88, 35.11], [-12.45, 3.69, 34.9], [-12.72, 3.79, 31.91], [-13.91, 0.86, 32.31]], "largest_force_eV_per_A": 0.028}, "notes_on_the_results": {"warnings": ["In the joined cell, through much of the slab of Sn, some distances between neighbours have changed by about 0.3 Å beyond any strain, so it may no longer have the structure that is named."]}, "run_times": ["structure search with the learned potential PET-MAD and D3 (136 atoms): 214 s on 16 vCPUs (AMD EPYC).", "r²SCAN+rVV10 potentials and edges of a bulk crystal in our DFT code (4 atoms): 7 s on 16 vCPUs (Intel Xeon).", "HSE06 band edges of a bulk crystal in our DFT code (4 atoms): 9 s on 16 vCPUs (AMD EPYC).", "r²SCAN+rVV10 relaxation of a slab in our DFT code, 5 runs (40 to 136 atoms): 79 to 933 s each on 16 vCPUs (AMD EPYC, Intel Xeon).", "r²SCAN+rVV10 single point of a slab in our DFT code, 5 runs (40 to 136 atoms): 59 to 340 s each on 16 vCPUs (AMD EPYC, Intel Xeon)."]}